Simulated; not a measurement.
{"material": "P-4m2 Si₃Ge(112) [diamond structure (110)] on F-43m GaN(110)", "family": "junctions of semiconductors and insulators", "design": {"substrate": "GaN F-43m", "film": "Si3Ge", "fit": 1}, "method": "One abrupt interface between two stoichiometric slabs in vacuum, at 0 K, with the film strained to the substrate. Indices are on the axes of each space group's standard setting. Each crystal was relaxed beforehand in r²SCAN+rVV10 in VASP. The learned potential PET-MAD ranked its faces and endings, and with D3 chose the arrangement, and but for magnetic metals and some other magnets set the film's thinning and inner displacements and each slab's far face, which DFT holds as they are. r²SCAN+rVV10 in our DFT code (PAW, 480 eV, dipole correction) relaxed up to 6 Å on each side of the interface, and the same atoms of each slab alone, for up to three pairs of endings. The values are those of the pair with the highest work of separation less the cost of its two cuts, which is the potential's less what the bare slabs gain in DFT. Band edges are those of the unstrained bulk crystals in HSE06, plus any spin–orbit shift from r²SCAN in VASP, lined up by the atoms' potentials in each slab's middle, and followed to the interface along any field there.", "check_against_measurements": {"summary": "The valence offsets were compared with published measurements on 103 pairs, whatever face was measured, and the conduction offsets on 40, many of them derived from measured gaps. They were 0.91 and 0.93 eV off (root mean square). Half of the valence offsets were within 0.38 eV, but 19 missed by over 1 eV, and the worst by 3.9 eV. Sorted afterwards, those with a face that is said to be made neutral by a partly filled plane, or with a warning of a field, did no better than predicting no change, and those with a gap of over 6 eV were about 1.2 eV off. The work and the dipole are unchecked. About a fifth of the library was added after this comparison: most of its magnets, ordered alloys and semimetals, every crystal of over 24 atoms, and those with Pr, Nd or a noble gas.", "properties": {"valence offset": {"bar": "missed, with a mean error in a change of 0.92 eV, against a bar of 0.35 and 1.76 for predicting no change", "least_change_taken_as_resolved": "0.95 eV"}, "conduction offset": {"bar": "missed, with a mean error in a change of 0.70 eV, against a bar of 0.35 and 1.42 for predicting no change", "least_change_taken_as_resolved": "0.95 eV"}}}, "known_limit": "Our DFT code often warns that a k-mesh, which is shifted off Γ, lacks the crystal's symmetry. For 107 bulk crystals with that warning, the HSE06 gaps were within 0.1 eV of VASP's. Its effect on the slabs is untested.", "warnings": ["Si₃Ge is a small ordered cell, which stands for a crystal whose mixed atoms are usually disordered. Its gap and band edges may differ from a random one's by a few tenths of an eV.", "Nothing tests how far the two crystals would react in time, or whether this interface could be grown. Other faces, endings or oxygen contents can give very different values."], "caution": "Some of these results are doubtful; see the notes after them.", "substrate": {"formula": "GaN", "space_group": "F-43m", "lattice_lengths_A": [4.497, 4.497, 4.497], "face": "(110)", "cells_in_the_ending": 1, "outer_planes_before_relaxing": "GaN, GaN at 1.6 Å", "on_the_relaxed_bare_face": "each element's outermost atom lies at a depth of 0.0 Å for N and 0.2 Å for Ga", "hse06_gap_eV": 3.0, "r2scan_rvv10_gap_without_spin_orbit_coupling_eV": 2.14, "spin_orbit_coupling_included": true, "bare_ionisation_energy_eV": 6.66, "bare_electron_affinity_eV": 3.66}, "film": {"formula": "Si3Ge", "space_group": "P-4m2", "lattice_lengths_A": [3.868, 3.868, 5.496], "face": "(112)", "cells_in_the_ending": 1, "outer_planes_before_relaxing": "Si₃Ge, Si₃Ge at 2.0 Å", "on_the_relaxed_bare_face": "each element's outermost atom lies at a depth of 0.0 Å for Ge and 0.3 Å for Si", "note": "The lattice lengths are the unstrained crystal's, and the bare levels the strained film's.", "hse06_gap_eV": 0.82, "r2scan_rvv10_gap_without_spin_orbit_coupling_eV": 0.47, "spin_orbit_coupling_included": true, "bare_ionisation_energy_eV": 5.25, "bare_electron_affinity_eV": 4.42}, "fit": "1 cell of Si₃Ge(112) on 3 of GaN(110), with [1-10] along [1-1-2], in 42.9 Å² and 124 atoms; the film is strained by +0.7% and +0.4% in the plane and −0.2% along its normal", "values": {"valence_offset_eV": 2.13, "conduction_offset_eV": -0.04, "work_of_separation_J_per_m2": 2.64, "shortest_distance_across_A": 1.78, "interface_dipole_eV": 0.72, "alignment": "between types I and II, as the two conduction edges are nearly level"}, "standard_errors": {}, "definitions": {"valence_offset_eV": "The film's valence edge less the substrate's.", "conduction_offset_eV": "The film's conduction edge less the substrate's.", "work_of_separation_J_per_m2": "The energy to part the interface into two relaxed slabs, with the film still strained.", "shortest_distance_across_A": "The shortest distance between an atom of the substrate and one of the film.", "interface_dipole_eV": "How far joining raises the film's levels against the substrate's, from where a common vacuum level puts them."}, "search": ["the learned potential PET-MAD, with D3's dispersion, relaxed 32 placings, and has a work of separation of 2.59 J/m² for this one", "GaN ends, before relaxing and in one cell of its face, in GaN, GaN at 1.6 Å", "Si₃Ge ends, before relaxing and in one cell of its face, in Si₃Ge, Si₃Ge at 2.0 Å", "Si₃Ge's indices are on its ordered cell's axes, and its (112) is the (110) face of its parent diamond structure", "the far face of Si₃Ge, away from the interface, is capped with hydrogen, which the count of atoms includes"], "other_endings": [], "bonding": "shortest distance across 1.78 Å (Si–N, the film's atom first); contacts within 1.17 times their covalent radii and 0.7 Å of both atoms' shortest: Si–N 7.0 per nm² at 1.78–1.83 Å, Ge–Ga 2.3 per nm² at 2.35 Å, Si–Ga 2.3 per nm² at 2.51 Å", "structure": {"cell_A": [[3.18, 4.497, 0.0], [-6.359, 4.497, 0.0], [0.0, 0.0, 56.0]], "symbols": "Ga N Ga N Ga N Ga N Ga N Ga N Ga N Ga N Ga N Ga N Ga N Ga N Ga N Ga N Ga N Ga N Ga N Ga N Ga N Ga N Ga N Ga N Ga N Ga N Ga N Ga N Ga N Ga N Ga N Ga N Ga N Ga N Ga N Ga N Ga N Ga N Si Ge Si Si Si Ge Si Si Si Ge Si Si Si Ge Si Si Si Ge Si Si Si Ge Si Si Si Ge Si Si Si Ge Si Si Si Ge Si Si Si Ge Si Si Si Ge Si Si Si Ge Si Si H H H H", "substrate_atoms": 72, "positions_from_the_learned_potential_A": [[-1.59, 6.96, 7.44], [-3.18, 3.36, 7.21], [-3.18, 4.51, 8.77], [-1.59, 5.61, 8.81], [-1.59, 6.75, 10.42], [-3.18, 7.88, 10.4], [-3.18, 4.5, 11.99], [-1.59, 5.62, 11.99], [-1.59, 6.74, 13.58], [-3.18, 7.87, 13.58], [-0.0, 4.5, 15.17], [-1.59, 5.62, 15.17], [-1.59, 6.74, 16.76], [-3.18, 3.37, 16.76], [-3.18, 4.5, 18.35], [-1.59, 5.62, 18.35], [-1.59, 6.74, 19.93], [-3.18, 7.87, 19.94], [-3.19, 4.49, 21.51], [-1.6, 5.61, 21.54], [-1.6, 6.71, 23.14], [-3.15, 7.93, 23.14], [-3.17, 4.31, 24.79], [-1.55, 5.41, 24.67], [1.59, 2.47, 7.44], [-3.18, 7.86, 7.21], [0.0, 0.02, 8.77], [-4.77, 5.61, 8.81], [1.59, 2.26, 10.42], [0.0, 3.38, 10.4], [0.0, 0.0, 11.99], [-4.77, 5.62, 11.99], [1.59, 2.25, 13.58], [0.0, 3.37, 13.58], [-3.18, 4.5, 15.17], [-4.77, 5.62, 15.17], [1.59, 2.25, 16.76], [-3.18, 7.87, 16.76], [0.0, 0.0, 18.35], [-4.77, 5.62, 18.35], [1.59, 2.26, 19.92], [-0.0, 3.37, 19.93], [0.01, 0.02, 21.51], [-4.75, 5.63, 21.52], [-4.71, 6.78, 23.07], [0.01, 3.32, 23.03], [0.03, 0.14, 24.7], [-4.69, 5.77, 24.79], [-1.59, 2.47, 7.44], [0.0, 3.36, 7.21], [0.0, 4.51, 8.77], [1.59, 5.61, 8.81], [-1.59, 2.26, 10.42], [-3.18, 3.38, 10.4], [-0.0, 4.5, 11.99], [-1.59, 1.12, 11.99], [-1.59, 2.25, 13.58], [-3.18, 3.37, 13.58], [3.18, 4.5, 15.17], [1.59, 5.62, 15.17], [-1.59, 2.25, 16.76], [-0.0, 3.37, 16.76], [-0.0, 4.5, 18.35], [-1.59, 1.12, 18.35], [-1.59, 2.25, 19.92], [-3.18, 3.36, 19.94], [-0.01, 4.5, 21.49], [1.58, 5.61, 21.51], [-1.62, 2.27, 23.05], [-3.23, 3.36, 23.09], [0.12, 4.26, 24.71], [-1.65, 1.2, 24.7], [-1.63, 2.37, 47.55], [0.75, 2.29, 47.54], [-2.46, 4.57, 47.52], [-4.81, 4.55, 47.52], [-1.65, 5.72, 45.64], [0.75, 5.68, 45.64], [-2.44, 7.94, 45.61], [1.56, 3.43, 45.61], [-4.84, 4.59, 43.71], [-2.44, 4.55, 43.71], [0.74, 2.32, 43.69], [-1.62, 2.3, 43.68], [1.52, 3.47, 41.78], [-2.44, 7.92, 41.77], [0.74, 5.7, 41.76], [-1.62, 5.66, 41.76], [-1.66, 2.34, 39.85], [0.75, 2.3, 39.84], [-2.43, 4.57, 39.83], [-4.79, 4.53, 39.82], [-1.65, 5.71, 37.91], [0.75, 5.66, 37.9], [-2.42, 7.94, 37.89], [1.57, 3.4, 37.89], [-4.82, 4.58, 35.98], [-2.42, 4.53, 35.97], [0.76, 2.31, 35.96], [-1.6, 2.27, 35.95], [1.55, 3.45, 34.04], [-2.41, 7.9, 34.04], [0.77, 5.68, 34.02], [-1.59, 5.64, 34.02], [-1.63, 2.32, 32.11], [0.78, 2.28, 32.1], [-2.4, 4.55, 32.09], [-4.76, 4.51, 32.08], [-1.64, 5.67, 30.18], [0.76, 5.67, 30.12], [-2.4, 7.88, 30.24], [1.6, 3.41, 30.11], [-4.82, 4.51, 28.36], [-2.35, 4.62, 28.15], [0.75, 2.18, 28.27], [-1.55, 2.36, 28.21], [1.39, 2.55, 26.04], [-2.79, 7.85, 26.66], [-2.33, 2.22, 26.03], [-1.39, 6.04, 26.31], [-2.14, 1.67, 48.77], [1.28, 3.01, 48.79], [-2.0, 5.27, 48.76], [-5.3, 3.85, 48.74]], "relaxed_positions_A": [[-1.59, 6.96, 7.44], [-3.18, 3.36, 7.21], [-3.18, 4.51, 8.77], [-1.59, 5.61, 8.81], [-1.59, 6.75, 10.42], [-3.18, 7.88, 10.4], [-3.18, 4.5, 11.99], [-1.59, 5.62, 11.99], [-1.59, 6.74, 13.58], [-3.18, 7.87, 13.58], [0.0, 4.5, 15.17], [-1.59, 5.62, 15.17], [-1.59, 6.74, 16.76], [-3.18, 3.37, 16.76], [-3.18, 4.5, 18.35], [-1.59, 5.62, 18.35], [-1.59, 6.74, 19.94], [-3.17, 7.88, 19.94], [-3.19, 4.49, 21.52], [-1.6, 5.61, 21.54], [-1.6, 6.7, 23.16], [-3.14, 7.94, 23.13], [-3.16, 4.3, 24.81], [-1.54, 5.39, 24.67], [1.59, 2.47, 7.44], [-3.18, 7.86, 7.21], [0.0, 0.02, 8.77], [-4.77, 5.61, 8.81], [1.59, 2.26, 10.42], [0.0, 3.38, 10.4], [0.0, 0.0, 11.99], [-4.77, 5.62, 11.99], [1.59, 2.25, 13.58], [0.0, 3.37, 13.58], [-3.18, 4.5, 15.17], [-4.77, 5.62, 15.17], [1.59, 2.25, 16.76], [-3.18, 7.87, 16.76], [0.0, 0.0, 18.35], [-4.77, 5.62, 18.35], [1.6, 2.26, 19.93], [-0.0, 3.37, 19.92], [0.02, 0.02, 21.51], [-4.75, 5.63, 21.52], [-4.7, 6.78, 23.08], [0.02, 3.31, 23.03], [0.07, 0.14, 24.71], [-4.67, 5.79, 24.79], [-1.59, 2.47, 7.44], [0.0, 3.36, 7.21], [0.0, 4.51, 8.77], [1.59, 5.61, 8.81], [-1.59, 2.26, 10.42], [-3.18, 3.38, 10.4], [0.0, 4.5, 11.99], [-1.59, 1.12, 11.99], [-1.59, 2.25, 13.58], [-3.18, 3.37, 13.58], [3.18, 4.5, 15.17], [1.59, 5.62, 15.17], [-1.59, 2.25, 16.76], [0.0, 3.37, 16.76], [0.0, 4.5, 18.35], [-1.59, 1.12, 18.35], [-1.59, 2.25, 19.92], [-3.18, 3.37, 19.93], [-0.01, 4.5, 21.5], [1.59, 5.61, 21.51], [-1.62, 2.26, 23.07], [-3.23, 3.36, 23.09], [0.13, 4.24, 24.71], [-1.65, 1.2, 24.71], [-1.66, 2.35, 47.57], [0.72, 2.27, 47.55], [-2.49, 4.54, 47.54], [-4.83, 4.52, 47.53], [-1.68, 5.69, 45.66], [0.72, 5.66, 45.65], [-2.47, 7.91, 45.63], [1.53, 3.4, 45.62], [-4.86, 4.57, 43.73], [-2.46, 4.53, 43.72], [0.71, 2.3, 43.7], [-1.65, 2.27, 43.69], [1.49, 3.45, 41.79], [-2.47, 7.9, 41.79], [0.71, 5.67, 41.78], [-1.65, 5.64, 41.77], [-1.68, 2.32, 39.86], [0.72, 2.27, 39.85], [-2.46, 4.54, 39.84], [-4.82, 4.51, 39.84], [-1.68, 5.68, 37.93], [0.72, 5.64, 37.92], [-2.45, 7.91, 37.91], [1.54, 3.38, 37.9], [-4.85, 4.55, 35.99], [-2.45, 4.51, 35.98], [0.73, 2.29, 35.97], [-1.63, 2.25, 35.97], [1.52, 3.42, 34.06], [-2.44, 7.88, 34.05], [0.74, 5.65, 34.04], [-1.62, 5.62, 34.03], [-1.65, 2.3, 32.12], [0.75, 2.25, 32.12], [-2.43, 4.52, 32.1], [-4.79, 4.49, 32.1], [-1.67, 5.64, 30.19], [0.72, 5.64, 30.14], [-2.42, 7.85, 30.25], [1.58, 3.39, 30.13], [-4.84, 4.48, 28.38], [-2.37, 4.6, 28.14], [0.73, 2.16, 28.29], [-1.57, 2.33, 28.25], [1.39, 2.56, 26.09], [-2.79, 7.85, 26.65], [-2.33, 2.21, 26.05], [-1.4, 6.02, 26.33], [-2.16, 1.64, 48.78], [1.25, 2.98, 48.8], [-2.03, 5.24, 48.77], [-5.33, 3.82, 48.76]], "largest_force_eV_per_A": 0.064}, "notes_on_the_results": {"warnings": ["Alone, the slab of Si₃Ge has states deep in its gap, as a face that isn't fully reconstructed does. Its bare levels, the dipole and the work may therefore be far from a real surface's, and so may the line-up where the crystals hardly bond."]}, "run_times": ["structure search with the learned potential PET-MAD and D3 (124 atoms): 391 s on 16 vCPUs (AMD EPYC).", "r²SCAN+rVV10 potentials and edges of a bulk crystal in our DFT code, 2 runs (2 to 4 atoms): 4 to 6 s each on 16 vCPUs (AMD EPYC).", "HSE06 band edges of a bulk crystal in our DFT code, 2 runs (2 to 4 atoms): 4 to 7 s each on 16 vCPUs (AMD EPYC).", "r²SCAN+rVV10 relaxation of a slab in our DFT code, 3 runs (52 to 124 atoms): 47 to 212 s each on 16 vCPUs (AMD EPYC).", "r²SCAN+rVV10 single point of a slab in our DFT code, 3 runs (52 to 124 atoms): 27 to 159 s each on 16 vCPUs (AMD EPYC)."]}